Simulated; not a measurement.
{"material": "amorphous As₅₄Se₃₄Te₁₂", "family": "chalcogenide glasses", "design": {"Ge": 0, "As": 54, "Sb": 0, "Si": 0, "Ga": 0, "chalcogens": {"Se": 74, "Te": 26}}, "nominal_atomic_percent": {"As": 54, "Se": 34.04, "Te": 11.96}, "method": "One small cell of this glass, which a learned potential quenched from the melt. r²SCAN-D3 in the DFT code relaxed the atoms without spin, in a cell whose volume the potential had set, and HSE06 was run on the result. A gap lies between a cell's highest filled and lowest empty levels at Γ. The gap without tail states leaves about four orbitals per hundred atoms out of each band. The formation energy is from the elements' crystals, with no correction. The quench is many orders of magnitude faster than any real melt's, and the glass has no hydrogen or pores, so a deposited film may be denser or lighter. This composition may crystallise or unmix when it is really melted. In tests r²SCAN-D3 lowered the potential's resting cells by 20 to 75 meV/atom, so the potential's structures are approximate.", "check_against_measurements": "None of these values has been checked against measurements.", "atoms_in_the_cell": {"As": 44, "Se": 27, "Te": 9}, "shows_crystalline_order": false, "formation_energy_ev_per_atom": 0.04, "r2scan_gap_ev": 0.827, "r2scan_gap_without_tail_states_ev": 1.429, "hse06_gap_ev": 1.193, "hse06_gap_without_tail_states_ev": 1.85, "relaxation": {"converged": true, "steps": 26, "energy_change_ev": -2.029, "largest_force_left_ev_per_angstrom": 0.05}, "structure_from_the_learned_potential": {"cubic_cell_side_angstrom": 13.401, "positions_angstrom": {"As": [[5.009, 11.291, 7.316], [12.085, 8.317, 12.44], [2.324, 11.405, 2.133], [11.769, 12.535, 4.658], [1.783, 2.525, 12.516], [8.023, 12.457, 5.641], [6.027, 5.801, 6.158], [7.457, 11.243, 12.104], [0.049, 10.405, 2.593], [7.592, 4.671, 7.794], [10.533, 7.076, 7.752], [11.91, 2.568, 3.295], [2.357, 4.118, 0.981], [0.599, 0.993, 0.722], [0.936, 0.732, 6.749], [12.774, 10.729, 10.376], [0.541, 5.815, 7.442], [7.576, 3.636, 1.859], [10.949, 6.448, 4.221], [0.734, 5.656, 4.982], [3.807, 1.142, 9.225], [6.919, 8.775, 0.956], [0.482, 5.513, 10.902], [6.425, 3.647, 13.048], [8.14, 10.891, 1.107], [1.871, 7.804, 4.302], [4.132, 2.38, 1.277], [12.327, 13.397, 8.084], [3.937, 4.801, 6.985], [8.74, 7.058, 1.392], [3.368, 6.056, 13.124], [8.601, 1.34, 1.849], [10.094, 7.157, 11.518], [2.765, 6.827, 7.914], [5.257, 9.406, 2.762], [1.374, 12.153, 13.357], [5.071, 0.395, 7.242], [2.831, 4.368, 4.787], [2.656, 11.95, 10.102], [9.211, 9.078, 10.142], [7.06, 0.632, 8.724], [7.473, 11.046, 7.618], [5.965, 7.761, 7.7], [9.127, 1.821, 11.709]], "Se": [[10.489, 5.167, 6.236], [11.939, 12.264, 2.242], [7.119, 8.891, 11.338], [5.767, 6.006, 13.381], [7.687, 8.941, 6.464], [2.893, 8.612, 6.317], [11.293, 4.783, 2.481], [5.645, 2.915, 3.094], [10.439, 1.678, 0.336], [3.347, 9.39, 1.263], [0.086, 10.843, 4.959], [13.105, 3.331, 11.601], [4.778, 10.903, 9.652], [12.793, 7.901, 7.439], [8.598, 7.018, 3.78], [0.192, 6.534, 13.076], [8.774, 0.902, 7.057], [1.926, 2.287, 8.292], [1.579, 9.8, 10.647], [9.936, 11.055, 5.185], [9.71, 11.165, 11.28], [7.131, 6.44, 9.356], [9.751, 1.774, 3.975], [12.787, 11.051, 7.977], [10.932, 5.755, 9.745], [3.44, 12.686, 12.304], [8.506, 4.135, 11.929]], "Te": [[2.219, 1.227, 2.763], [6.021, 3.052, 9.254], [10.851, 8.676, 1.332], [3.894, 6.35, 3.456], [12.836, 2.731, 5.813], [13.021, 13.38, 10.634], [3.144, 4.989, 10.747], [6.086, 11.895, 2.369], [6.845, 0.728, 12.492]]}}, "structure_relaxed_by_dft": {"cubic_cell_side_angstrom": 13.401, "positions_angstrom": {"As": [[4.756, 11.649, 6.837], [12.102, 8.224, 12.365], [2.625, 11.016, 2.19], [11.873, 12.523, 4.495], [2.248, 2.069, 12.654], [8.173, 12.629, 5.429], [5.965, 5.831, 6.06], [7.349, 11.35, 12.607], [0.365, 10.139, 2.931], [7.452, 4.452, 7.488], [10.488, 7.428, 7.685], [11.913, 2.416, 3.565], [2.619, 3.747, 1.047], [1.049, 0.688, 0.996], [0.539, 0.874, 7.281], [12.446, 10.824, 9.924], [0.588, 6.276, 7.505], [7.666, 3.749, 1.887], [10.975, 6.442, 4.227], [0.711, 5.748, 5.136], [3.859, 1.355, 8.896], [7.191, 8.868, 0.864], [0.372, 4.862, 10.848], [6.483, 3.675, 13.11], [8.284, 11.024, 1.509], [1.859, 7.72, 4.153], [4.394, 2.095, 1.684], [12.101, 0.912, 8.991], [3.894, 5.144, 7.156], [8.844, 7.039, 1.272], [3.375, 5.766, 13.204], [8.407, 1.356, 2.009], [9.94, 7.503, 11.357], [2.835, 7.294, 7.848], [5.593, 9.066, 2.79], [1.537, 11.791, 0.085], [5.199, 0.684, 6.918], [2.765, 4.379, 5.081], [2.527, 12.146, 9.892], [9.257, 9.533, 10.012], [7.001, 0.569, 8.667], [7.181, 11.159, 7.222], [6.119, 7.755, 7.795], [9.135, 1.465, 11.845]], "Se": [[10.215, 5.415, 6.291], [12.214, 11.942, 2.171], [6.991, 9.092, 10.268], [5.787, 5.979, 13.058], [7.392, 9.026, 6.159], [2.955, 8.788, 5.98], [11.613, 4.624, 2.706], [5.753, 3.251, 3.308], [10.29, 1.207, 0.549], [3.644, 9.012, 1.317], [0.355, 11.148, 5.14], [0.005, 2.831, 12.15], [4.603, 11.13, 9.199], [12.686, 8.253, 7.065], [8.692, 6.974, 3.656], [12.994, 6.003, 12.854], [8.854, 0.895, 7.21], [2.012, 2.649, 8.094], [1.285, 10.142, 9.428], [9.988, 11.071, 5.149], [9.586, 11.228, 11.767], [7.541, 6.288, 9.079], [9.643, 1.73, 4.066], [11.461, 12.149, 8.122], [11.075, 6.189, 9.663], [3.507, 11.952, 12.134], [8.566, 3.839, 11.895]], "Te": [[2.545, 0.977, 3.164], [5.933, 3.049, 9.292], [11.051, 8.472, 1.35], [3.729, 6.063, 3.303], [12.388, 2.74, 6.2], [12.977, 13.103, 11.178], [3.026, 5.027, 10.716], [6.064, 11.667, 2.808], [6.745, 0.536, 12.408]]}}, "run_times": ["a learned potential's quench at 0.5 K/ps in LAMMPS, 4 melts to a run, 4 runs (400 atoms): 4,706 to 7,000 s each on 4 vCPUs (AMD EPYC, Intel Xeon).", "a learned potential's quench of 6 small cells in LAMMPS (82 atoms): 233 s on 4 vCPUs (AMD EPYC).", "r²SCAN-D3 relaxation, 6 runs (80 to 82 atoms): 232 to 353 s each on 16 vCPUs (AMD EPYC, Intel Xeon).", "r²SCAN-D3 single point, 6 runs (80 to 82 atoms): 9 to 39 s each on 16 vCPUs (AMD EPYC, Intel Xeon).", "HSE06 single point, 6 runs (80 to 82 atoms): 39 to 99 s each on 16 vCPUs (AMD EPYC, Intel Xeon)."]}